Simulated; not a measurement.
{"material": "Pnma LaYO₃(100) on Pm-3m Ca₃PN(110)", "family": "junctions of semiconductors and insulators", "design": {"substrate": "Ca3PN", "film": "LaYO3", "fit": 1}, "method": "One abrupt interface between two stoichiometric slabs in vacuum, at 0 K, with the film strained to the substrate. Indices are on the axes of each space group's standard setting. Each crystal was relaxed beforehand in r²SCAN+rVV10 in VASP. The learned potential PET-MAD ranked its faces and endings, and with D3 chose the arrangement, and but for magnetic metals and some other magnets set the film's thinning and inner displacements and each slab's far face, which DFT holds as they are. r²SCAN+rVV10 in our DFT code (PAW, 480 eV, dipole correction) relaxed up to 6 Å on each side of the interface, and the same atoms of each slab alone, for up to three pairs of endings. The values are those of the pair with the highest work of separation less the cost of its two cuts, which is the potential's less what the bare slabs gain in DFT. Band edges are those of the unstrained bulk crystals in HSE06, plus any spin–orbit shift from r²SCAN in VASP, lined up by the atoms' potentials in each slab's middle, and followed to the interface along any field there.", "check_against_measurements": {"summary": "The valence offsets were compared with published measurements on 103 pairs, whatever face was measured, and the conduction offsets on 40, many of them derived from measured gaps. They were 0.91 and 0.93 eV off (root mean square). Half of the valence offsets were within 0.38 eV, but 19 missed by over 1 eV, and the worst by 3.9 eV. Sorted afterwards, those with a face that is said to be made neutral by a partly filled plane, or with a warning of a field, did no better than predicting no change, and those with a gap of over 6 eV were about 1.2 eV off. The work and the dipole are unchecked. About a fifth of the library was added after this comparison: most of its magnets, ordered alloys and semimetals, every crystal of over 24 atoms, and those with Pr, Nd or a noble gas.", "properties": {"valence offset": {"bar": "missed, with a mean error in a change of 0.92 eV, against a bar of 0.35 and 1.76 for predicting no change", "least_change_taken_as_resolved": "0.95 eV"}, "conduction offset": {"bar": "missed, with a mean error in a change of 0.70 eV, against a bar of 0.35 and 1.42 for predicting no change", "least_change_taken_as_resolved": "0.95 eV"}}}, "warnings": ["Nothing tests how far the two crystals would react in time, or whether this interface could be grown. Other faces, endings or oxygen contents can give very different values."], "caution": "Some of these results are doubtful; see the notes after them.", "substrate": {"formula": "Ca3PN", "space_group": "Pm-3m", "lattice_lengths_A": [4.697, 4.697, 4.697], "face": "(110)", "cells_in_the_ending": 1, "outer_planes_before_relaxing": "Ca, CaPN at 1.7 Å (the cut goes through a plane of Ca₂, and leaves it partly filled, with Ca)", "on_the_relaxed_bare_face": "each element's outermost atom lies at a depth of 0.0 Å for Ca, 1.0 Å for N and 1.3 Å for P", "hse06_gap_eV": 1.62, "r2scan_rvv10_gap_without_spin_orbit_coupling_eV": 1.11, "spin_orbit_coupling_included": false, "bare_ionisation_energy_eV": 2.2, "bare_electron_affinity_eV": 0.58}, "film": {"formula": "LaYO3", "space_group": "Pnma", "lattice_lengths_A": [6.075, 8.487, 5.868], "face": "(100)", "cells_in_the_ending": 1, "outer_planes_before_relaxing": "O₂, LaO at 0.8 Å, Y₂ at 1.2 Å, LaO at 1.5 Å", "on_the_relaxed_bare_face": "each element's outermost atom lies at a depth of 0.0 Å for O, 0.6 Å for La and 0.9 Å for Y", "note": "The lattice lengths are the unstrained crystal's, and the bare levels the strained film's.", "hse06_gap_eV": 6.36, "r2scan_rvv10_gap_without_spin_orbit_coupling_eV": 4.99, "spin_orbit_coupling_included": true, "bare_ionisation_energy_eV": 6.7, "bare_electron_affinity_eV": 0.35}, "fit": "2 cells of LaYO₃(100) on 3 of Ca₃PN(110), with [010] along [1-11], in 93.6 Å² and 225 atoms; the film is strained by −1.9% and −4.1% in the plane and +2.6% along its normal", "values": {"valence_offset_eV": -3.59, "conduction_offset_eV": 1.15, "work_of_separation_J_per_m2": 1.05, "shortest_distance_across_A": 2.26, "interface_dipole_eV": 0.91, "alignment": "straddling (type I), with the lower conduction edge in Ca₃PN and the higher valence edge in Ca₃PN"}, "standard_errors": {}, "definitions": {"valence_offset_eV": "The film's valence edge less the substrate's.", "conduction_offset_eV": "The film's conduction edge less the substrate's.", "work_of_separation_J_per_m2": "The energy to part the interface into two relaxed slabs, with the film still strained.", "shortest_distance_across_A": "The shortest distance between an atom of the substrate and one of the film.", "interface_dipole_eV": "How far joining raises the film's levels against the substrate's, from where a common vacuum level puts them."}, "search": ["the learned potential PET-MAD, with D3's dispersion, relaxed 32 placings, and has a work of separation of 1.09 J/m² for this one", "Ca₃PN ends, before relaxing and in one cell of its face, in Ca, CaPN at 1.7 Å (the cut goes through a plane of Ca₂, and leaves it partly filled, with Ca)", "LaYO₃ ends, before relaxing and in one cell of its face, in O₂, LaO at 0.8 Å, Y₂ at 1.2 Å, LaO at 1.5 Å"], "other_endings": [], "bonding": "shortest distance across 2.26 Å (O–Ca, the film's atom first); contacts within 1.17 times their covalent radii and 0.7 Å of both atoms' shortest: O–Ca 5.3 per nm² at 2.26–2.40 Å, La–P 1.1 per nm² at 2.92 Å, Y–P 2.1 per nm² at 3.04–3.17 Å", "structure": {"cell_A": [[4.697, 6.643, 0.0], [-9.395, 6.643, 0.0], [0.0, 0.0, 56.0]], "symbols": "Ca Ca P N Ca Ca Ca P N Ca Ca Ca P N Ca Ca Ca P N Ca Ca Ca P N Ca Ca Ca P N Ca Ca Ca P N Ca Ca Ca P N Ca Ca Ca P N Ca Ca Ca P N Ca Ca Ca P N Ca Ca Ca P N Ca Ca Ca P N Ca Ca Ca P N Ca Ca Ca P N Ca Ca Ca P N Ca Ca Ca P N Ca Ca Ca P N Ca Ca Ca P N Ca Ca Ca P N Ca Ca Ca P N Ca O O O La Y Y La O O O O O O La Y Y La O O O O O O La Y Y La O O O O O O La Y Y La O O O O O O La Y Y La O O O O O O La Y Y La O O O O O O La Y Y La O O O O O O La Y Y La O O O O O O La Y Y La O O O O O O La Y Y La O O O O O O La Y Y La O O O O O O La Y Y La O O O", "substrate_atoms": 105, "positions_from_the_learned_potential_A": [[-7.05, 5.43, 7.21], [-4.7, 9.73, 8.24], [-4.7, 6.52, 8.56], [-2.35, 10.11, 8.27], [-2.35, 8.06, 9.73], [-2.35, 11.34, 10.24], [-4.7, 6.69, 11.64], [-4.7, 9.92, 11.7], [-2.35, 6.62, 11.63], [-7.05, 4.98, 13.28], [-2.35, 8.3, 13.28], [-4.7, 9.96, 14.94], [-4.7, 6.64, 14.94], [-2.35, 9.96, 14.94], [-2.35, 8.3, 16.6], [-7.05, 4.98, 16.6], [-4.7, 6.64, 18.26], [-4.7, 9.96, 18.26], [-2.35, 6.64, 18.26], [-7.05, 4.98, 19.92], [-2.35, 8.3, 19.92], [-4.7, 9.96, 21.58], [-4.7, 6.64, 21.58], [-2.35, 9.96, 21.58], [-2.35, 8.3, 23.25], [-7.05, 4.98, 23.25], [-4.69, 6.86, 24.79], [-4.74, 9.95, 24.8], [-2.33, 6.62, 24.96], [-6.57, 4.74, 26.4], [-2.42, 8.17, 26.74], [-4.6, 9.93, 28.09], [-4.68, 6.74, 27.84], [-2.25, 10.05, 28.24], [-6.91, 5.51, 29.35], [2.34, 5.43, 7.21], [-0.0, 3.08, 8.24], [-4.7, 13.17, 8.56], [2.34, 3.47, 8.27], [-7.05, 8.06, 9.73], [2.35, 4.7, 10.24], [-0.0, 0.04, 11.64], [-0.01, 3.27, 11.7], [-7.05, 6.62, 11.63], [2.35, 4.98, 13.28], [-7.05, 8.3, 13.28], [0.0, 3.32, 14.94], [0.0, 0.0, 14.94], [2.35, 3.32, 14.94], [-7.05, 8.3, 16.6], [2.35, 4.98, 16.6], [0.0, 0.0, 18.26], [0.0, 3.32, 18.26], [-7.05, 6.64, 18.26], [2.35, 4.98, 19.92], [-7.05, 8.3, 19.92], [0.0, 3.32, 21.58], [0.0, 0.0, 21.58], [2.35, 3.32, 21.58], [-7.05, 8.3, 23.25], [2.35, 4.98, 23.25], [-4.65, 13.12, 25.01], [-0.06, 3.34, 24.74], [-7.0, 6.62, 24.88], [2.17, 4.61, 26.3], [-7.01, 8.12, 26.75], [0.41, 2.89, 29.14], [-9.16, 6.66, 27.93], [2.48, 3.6, 28.34], [2.66, 5.75, 29.28], [-2.35, 5.43, 7.21], [-0.0, 9.73, 8.24], [-0.01, 6.52, 8.56], [-2.35, 3.47, 8.27], [2.35, 8.06, 9.73], [-2.35, 4.7, 10.24], [-0.0, 6.69, 11.64], [-0.01, 9.92, 11.7], [2.35, 6.62, 11.63], [-2.35, 4.98, 13.28], [-2.35, 1.66, 13.28], [0.0, 9.96, 14.94], [0.0, 6.64, 14.94], [-2.35, 3.32, 14.94], [-2.35, 1.66, 16.6], [-2.35, 4.98, 16.6], [0.0, 6.64, 18.26], [-4.7, 3.32, 18.26], [2.35, 6.64, 18.26], [-2.35, 4.98, 19.92], [-2.35, 1.66, 19.92], [-4.7, 3.32, 21.58], [0.0, 6.64, 21.58], [-2.35, 3.32, 21.58], [-2.35, 1.66, 23.25], [-2.35, 4.98, 23.25], [-0.01, 6.71, 24.74], [-0.04, 9.88, 24.59], [2.3, 6.6, 25.02], [-2.85, 4.63, 26.39], [-1.99, 1.66, 26.74], [-0.25, 9.11, 29.21], [-0.15, 6.0, 30.07], [-2.84, 3.19, 28.25], [-2.83, 5.14, 29.45], [1.01, 7.32, 48.79], [-1.18, 4.22, 48.79], [-2.39, 7.4, 48.39], [-6.52, 5.35, 48.22], [-2.81, 5.34, 47.85], [-0.59, 8.49, 47.85], [0.57, 5.31, 47.72], [-3.65, 3.31, 47.67], [-1.69, 10.1, 46.7], [-4.71, 5.85, 46.7], [-0.09, 7.64, 45.95], [-1.85, 5.15, 45.95], [-3.51, 8.19, 45.27], [-4.25, 3.73, 45.21], [-5.31, 6.98, 44.84], [-2.97, 10.29, 44.84], [-1.75, 6.95, 44.41], [-2.42, 2.44, 44.46], [-1.19, 9.69, 43.63], [-4.14, 5.51, 43.63], [0.56, 7.17, 42.88], [-1.19, 4.71, 42.88], [-2.43, 7.43, 42.1], [-6.43, 5.28, 42.06], [-2.98, 5.33, 41.7], [-0.63, 8.65, 41.7], [0.48, 5.38, 41.34], [-3.53, 3.23, 41.3], [-1.83, 10.13, 40.53], [-4.76, 5.95, 40.51], [-0.07, 7.62, 39.76], [-1.82, 5.15, 39.76], [-3.53, 8.21, 38.98], [-4.22, 3.72, 38.94], [-5.33, 6.99, 38.58], [-2.98, 10.31, 38.59], [-1.74, 6.94, 38.22], [-2.43, 2.45, 38.19], [-1.19, 9.69, 37.4], [-4.14, 5.51, 37.4], [0.56, 7.17, 36.65], [-1.19, 4.71, 36.65], [-2.47, 7.47, 35.77], [-6.43, 5.27, 35.87], [-2.96, 5.34, 35.49], [-0.62, 8.64, 35.51], [0.51, 5.35, 35.16], [-3.54, 3.24, 35.12], [-1.83, 10.1, 34.26], [-4.76, 5.97, 34.26], [0.02, 7.55, 33.62], [-1.69, 5.15, 33.63], [-3.83, 8.43, 32.32], [-4.06, 3.6, 32.77], [-5.31, 6.82, 32.36], [-2.82, 10.38, 32.39], [-1.83, 7.11, 32.24], [-2.29, 2.36, 32.05], [-1.05, 9.39, 31.43], [-3.73, 5.54, 31.47], [-3.69, 10.64, 48.79], [-5.88, 7.55, 48.79], [2.31, 4.08, 48.39], [-1.82, 2.02, 48.22], [-7.51, 8.66, 47.85], [-5.28, 11.81, 47.85], [-4.13, 8.64, 47.72], [-8.34, 6.63, 47.67], [3.0, 6.78, 46.7], [-0.01, 2.53, 46.7], [-4.78, 10.96, 45.95], [-6.55, 8.47, 45.95], [1.19, 4.87, 45.27], [-8.94, 7.06, 45.21], [-0.61, 3.66, 44.84], [1.73, 6.97, 44.84], [-6.45, 10.27, 44.41], [-7.12, 5.76, 44.46], [3.5, 6.37, 43.63], [0.56, 2.19, 43.63], [-4.13, 10.49, 42.88], [-5.89, 8.03, 42.88], [2.27, 4.11, 42.1], [-1.74, 1.96, 42.06], [-7.67, 8.65, 41.7], [-5.33, 11.97, 41.7], [-4.22, 8.7, 41.34], [-8.22, 6.55, 41.3], [2.87, 6.81, 40.53], [-0.07, 2.63, 40.51], [-4.77, 10.94, 39.76], [-6.52, 8.47, 39.76], [1.17, 4.89, 38.98], [-8.91, 7.04, 38.94], [-0.63, 3.67, 38.58], [1.72, 6.99, 38.59], [-6.44, 10.26, 38.22], [-7.13, 5.77, 38.19], [3.5, 6.37, 37.4], [0.56, 2.19, 37.4], [-4.13, 10.49, 36.65], [-5.89, 8.03, 36.65], [2.35, 4.05, 35.85], [-1.74, 1.96, 35.83], [-7.69, 8.62, 35.45], [-5.31, 11.99, 35.45], [-4.29, 8.75, 35.07], [-8.17, 6.5, 34.96], [2.94, 6.82, 34.26], [-0.08, 2.59, 34.27], [-4.69, 10.87, 33.55], [-6.45, 8.37, 33.53], [1.3, 4.78, 32.97], [-8.97, 7.06, 32.6], [-0.56, 3.69, 32.38], [1.74, 6.91, 32.37], [-6.46, 10.21, 32.06], [-7.15, 5.79, 31.63], [3.46, 5.87, 31.37], [0.87, 2.36, 31.33]], "relaxed_positions_A": [[-7.05, 5.43, 7.21], [-4.7, 9.73, 8.24], [-4.7, 6.52, 8.56], [-2.35, 10.11, 8.27], [-2.35, 8.06, 9.73], [-2.35, 11.34, 10.24], [-4.7, 6.69, 11.64], [-4.7, 9.92, 11.7], [-2.35, 6.62, 11.63], [-7.05, 4.98, 13.28], [-2.35, 8.3, 13.28], [-4.7, 9.96, 14.94], [-4.7, 6.64, 14.94], [-2.35, 9.96, 14.94], [-2.35, 8.3, 16.6], [-7.05, 4.98, 16.6], [-4.7, 6.64, 18.26], [-4.7, 9.96, 18.26], [-2.35, 6.64, 18.26], [-7.05, 4.98, 19.92], [-2.35, 8.3, 19.92], [-4.7, 9.96, 21.58], [-4.7, 6.64, 21.58], [-2.35, 9.96, 21.58], [-2.35, 8.3, 23.25], [-7.05, 4.98, 23.25], [-4.71, 6.83, 24.77], [-4.7, 9.93, 24.87], [-2.34, 6.6, 25.0], [-6.65, 4.78, 26.42], [-2.48, 8.22, 26.68], [-4.62, 9.89, 28.17], [-4.7, 6.75, 27.87], [-2.27, 10.09, 28.32], [-6.94, 5.55, 29.36], [2.34, 5.43, 7.21], [-0.0, 3.08, 8.24], [-4.7, 13.17, 8.56], [2.34, 3.47, 8.27], [-7.05, 8.06, 9.73], [2.35, 4.7, 10.24], [-0.0, 0.04, 11.64], [-0.01, 3.27, 11.7], [-7.05, 6.62, 11.63], [2.35, 4.98, 13.28], [-7.05, 8.3, 13.28], [0.0, 3.32, 14.94], [0.0, 0.0, 14.94], [2.35, 3.32, 14.94], [-7.05, 8.3, 16.6], [2.35, 4.98, 16.6], [0.0, 0.0, 18.26], [0.0, 3.32, 18.26], [-7.05, 6.64, 18.26], [2.35, 4.98, 19.92], [-7.05, 8.3, 19.92], [0.0, 3.32, 21.58], [0.0, 0.0, 21.58], [2.35, 3.32, 21.58], [-7.05, 8.3, 23.25], [2.35, 4.98, 23.25], [-4.65, 13.16, 24.99], [-0.01, 3.32, 24.78], [-7.01, 6.62, 24.9], [2.26, 4.63, 26.32], [-7.02, 8.13, 26.73], [0.43, 2.89, 29.15], [-9.17, 6.69, 27.93], [2.49, 3.64, 28.4], [2.67, 5.78, 29.31], [-2.35, 5.43, 7.21], [-0.0, 9.73, 8.24], [-0.01, 6.52, 8.56], [-2.35, 3.47, 8.27], [2.35, 8.06, 9.73], [-2.35, 4.7, 10.24], [-0.0, 6.69, 11.64], [-0.01, 9.92, 11.7], [2.35, 6.62, 11.63], [-2.35, 4.98, 13.28], [-2.35, 1.66, 13.28], [0.0, 9.96, 14.94], [0.0, 6.64, 14.94], [-2.35, 3.32, 14.94], [-2.35, 1.66, 16.6], [-2.35, 4.98, 16.6], [0.0, 6.64, 18.26], [-4.7, 3.32, 18.26], [2.35, 6.64, 18.26], [-2.35, 4.98, 19.92], [-2.35, 1.66, 19.92], [-4.7, 3.32, 21.58], [0.0, 6.64, 21.58], [-2.35, 3.32, 21.58], [-2.35, 1.66, 23.25], [-2.35, 4.98, 23.25], [-0.02, 6.67, 24.77], [-0.07, 9.9, 24.62], [2.31, 6.61, 25.05], [-2.93, 4.66, 26.43], [-1.95, 1.71, 26.72], [-0.28, 9.13, 29.23], [-0.13, 5.96, 30.19], [-2.86, 3.21, 28.3], [-2.84, 5.18, 29.47], [1.02, 7.32, 48.84], [-1.17, 4.23, 48.84], [-2.38, 7.4, 48.44], [-6.51, 5.35, 48.27], [-2.8, 5.34, 47.9], [-0.58, 8.49, 47.9], [0.58, 5.32, 47.77], [-3.64, 3.31, 47.72], [-1.68, 10.11, 46.75], [-4.69, 5.85, 46.75], [-0.08, 7.64, 46.0], [-1.84, 5.15, 46.0], [-3.5, 8.19, 45.32], [-4.23, 3.74, 45.26], [-5.3, 6.98, 44.89], [-2.95, 10.29, 44.89], [-1.74, 6.95, 44.46], [-2.41, 2.44, 44.5], [-1.18, 9.69, 43.68], [-4.13, 5.51, 43.68], [0.58, 7.17, 42.93], [-1.18, 4.71, 42.93], [-2.42, 7.43, 42.15], [-6.42, 5.28, 42.11], [-2.96, 5.33, 41.75], [-0.62, 8.65, 41.75], [0.49, 5.38, 41.39], [-3.52, 3.23, 41.35], [-1.81, 10.13, 40.57], [-4.75, 5.95, 40.56], [-0.06, 7.62, 39.81], [-1.81, 5.15, 39.81], [-3.52, 8.21, 39.03], [-4.21, 3.72, 38.99], [-5.32, 6.99, 38.63], [-2.97, 10.31, 38.63], [-1.73, 6.94, 38.27], [-2.42, 2.45, 38.24], [-1.18, 9.69, 37.45], [-4.13, 5.51, 37.45], [0.58, 7.17, 36.7], [-1.18, 4.71, 36.7], [-2.45, 7.47, 35.83], [-6.42, 5.27, 35.9], [-2.94, 5.34, 35.53], [-0.61, 8.64, 35.55], [0.53, 5.35, 35.19], [-3.54, 3.25, 35.19], [-1.82, 10.09, 34.29], [-4.73, 5.98, 34.3], [0.04, 7.55, 33.68], [-1.66, 5.14, 33.69], [-3.83, 8.43, 32.4], [-4.03, 3.59, 32.82], [-5.29, 6.81, 32.39], [-2.81, 10.37, 32.39], [-1.82, 7.1, 32.29], [-2.25, 2.33, 32.17], [-1.04, 9.38, 31.49], [-3.72, 5.53, 31.53], [-3.68, 10.64, 48.84], [-5.87, 7.55, 48.84], [2.32, 4.08, 48.44], [-1.81, 2.02, 48.27], [-7.5, 8.66, 47.9], [-5.27, 11.81, 47.9], [-4.12, 8.64, 47.77], [-8.33, 6.63, 47.72], [3.01, 6.78, 46.75], [0.0, 2.53, 46.75], [-4.77, 10.96, 46.0], [-6.54, 8.47, 46.0], [1.2, 4.87, 45.32], [-8.93, 7.06, 45.26], [-0.6, 3.66, 44.89], [1.74, 6.97, 44.89], [-6.44, 10.27, 44.46], [-7.1, 5.76, 44.5], [3.52, 6.37, 43.68], [0.57, 2.19, 43.68], [-4.12, 10.49, 42.93], [-5.88, 8.03, 42.93], [2.28, 4.11, 42.15], [-1.72, 1.96, 42.11], [-7.66, 8.65, 41.75], [-5.31, 11.97, 41.75], [-4.2, 8.7, 41.39], [-8.21, 6.55, 41.35], [2.88, 6.81, 40.57], [-0.06, 2.63, 40.56], [-4.75, 10.94, 39.81], [-6.51, 8.47, 39.81], [1.18, 4.89, 39.03], [-8.9, 7.04, 38.99], [-0.62, 3.67, 38.63], [1.73, 6.99, 38.63], [-6.43, 10.27, 38.27], [-7.11, 5.77, 38.24], [3.52, 6.37, 37.45], [0.57, 2.19, 37.45], [-4.12, 10.49, 36.7], [-5.88, 8.03, 36.7], [2.36, 4.05, 35.91], [-1.73, 1.96, 35.85], [-7.67, 8.62, 35.49], [-5.29, 11.97, 35.48], [-4.28, 8.75, 35.09], [-8.16, 6.5, 35.03], [2.93, 6.8, 34.32], [-0.04, 2.6, 34.31], [-4.66, 10.86, 33.61], [-6.45, 8.36, 33.58], [1.33, 4.77, 33.03], [-8.97, 7.08, 32.64], [-0.54, 3.71, 32.39], [1.75, 6.89, 32.39], [-6.44, 10.2, 32.07], [-7.15, 5.8, 31.68], [3.47, 5.87, 31.42], [0.89, 2.37, 31.37]], "largest_force_eV_per_A": 0.021}, "notes_on_the_results": {"warnings": ["Ca₃PN's bare levels, and so the dipole, are those of its partly filled plane, and may be far from a real surface's. So may the line-up, where the crystals hardly bond.", "The joined cell has rearranged, moving an atom of P in Ca₃PN by 2.1 Å, and another search could end elsewhere.", "The crystals have begun to react or mix, and the values include that. These atoms have lost at least half of their shortest bonds to their own crystal, and are bonded to the other: 1 Ca of Ca₃PN (from N to O) and 1 P of Ca₃PN (from Ca to La)."]}, "run_times": ["structure search with the learned potential PET-MAD and D3 (225 atoms): 429 s on 16 vCPUs (Intel Xeon).", "r²SCAN+rVV10 potentials and edges of a bulk crystal in our DFT code, 2 runs (5 to 20 atoms): 4 to 8 s each on 16 vCPUs (AMD EPYC).", "HSE06 band edges of a bulk crystal in our DFT code (5 atoms): 7 s on 16 vCPUs (AMD EPYC).", "HSE06 band edges of a bulk crystal in our DFT code (20 atoms): 29 s on 60 vCPUs (AMD EPYC).", "r²SCAN+rVV10 relaxation of a slab in our DFT code, 3 runs (105 to 225 atoms): 183 to 2,204 s each on 16 vCPUs (Intel Xeon).", "r²SCAN+rVV10 single point of a slab in our DFT code, 3 runs (105 to 225 atoms): 136 to 658 s each on 16 vCPUs (Intel Xeon)."]}